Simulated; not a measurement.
{"series": "Diffusion of Sn in place of Cu, with one Cu vacancy, along grain boundaries of CuAl2 (θ phase)", "what_changes": "the boundary", "about": "These values are gathered from the members' own records, and the series may have further members that aren't given here. A pair of members is compared in the methods that have both. The methods disagree on it if two put it in opposite orders, each by more than any stated margin, and it's otherwise too close to tell if one is within that margin. Signs are counted likewise. A percentage is null where the mean size is within the margin. Agreement between methods doesn't show that they're right.", "quantities": [{"quantity": "migration barrier in the easiest direction, in eV", "methods_and_checks": ["r²SCAN forms and saddles in the DFT code, from a learned potential's search, with the other methods as single points on those structures, scaled to their own lattices. They're at 0 K, with one defect in a small periodic cell. Each migration barrier counts from the lowest state in its own cell, so a boundary that binds the mover can have a higher one than the crystal and still carry more. A migration barrier leaves out the cost of forming the defect. Antisites weren't sought beside a guest, while one of the host's own defects stands for any small group that was found with that atom less or more. Too few measurements could be compared to pass or fail our migration barriers in conducting compounds. The mean error of r²SCAN was 1.56 eV for 3 loosely measured activation energies of guests in films of TiN (205% of their size, with all of ours too high). Such measurements disagree widely, and a film may have open gaps between its grains."], "members": [{"member": "(112)[1-10] symmetric tilt boundary", "note": "At the boundary its lowest form is Sn on Al and an empty site of Cu, which in r²SCAN is 0.59 eV under the lowest listed one with no antisite. In the perfect crystal its lowest form is Al on Cu, Sn on Al and an empty site of Cu. For Sn in place of Cu, with one Cu vacancy, at the boundary: its lowest form has an atom on another element's site, and might come apart. Such forms weren't sought systematically, so other cells may have one that was missed. In r²SCAN, at the relaxations' settings, it lies 0.55 eV under the lowest relaxed form with none, from which its barriers would be that much lower. The relaxed hops of its routes don't pass that form, so its barriers assume equilibrium between the forms, and leaving it may take more. For Sn in place of Cu, with one Cu vacancy, at the boundary: its route along [1-10] passes a form with an atom on another element's site, and such routes weren't sought systematically. At the boundary a lone Cu vacancy's lowest route passes through antisites in r²SCAN. Those weren't sought systematically beside the guest, so the guest's barrier may be too high, and its values don't compare with that vacancy's.", "r²SCAN": 2.28, "PBEsol": 2.26, "RPBE": 1.97}, {"member": "Σ5 (310)[001] symmetric tilt boundary", "note": "In the perfect crystal its lowest form is Al on Cu, Sn on Al and an empty site of Cu. For Sn in place of Cu, with one Cu vacancy, at the boundary: its route along [001] passes a form with an atom on another element's site, and such routes weren't sought systematically. At the boundary a lone Cu vacancy's lowest route passes through antisites in r²SCAN. Those weren't sought systematically beside the guest, so the guest's barrier may be too high, and its values don't compare with that vacancy's.", "r²SCAN": 1.75, "PBEsol": 1.84, "RPBE": 1.47}, {"member": "(211) twin boundary", "note": "At the boundary its lowest form is Al on Cu, Sn on Al and an empty site of Cu, which in r²SCAN is 0.07 eV under the lowest listed one with no antisite. In the perfect crystal its lowest form is Al on Cu, Sn on Al and an empty site of Cu. For Sn in place of Cu, with one Cu vacancy, at the boundary: its lowest form has an atom on another element's site, and might come apart. Such forms weren't sought systematically, so other cells may have one that was missed. In r²SCAN, at the relaxations' settings, it lies 0.08 eV under the lowest relaxed form with none, from which its barriers would be that much lower. The relaxed hops of its routes don't pass that form, so its barriers assume equilibrium between the forms, and leaving it may take more. For Sn in place of Cu, with one Cu vacancy, at the boundary: its route along [01-1] passes a form with an atom on another element's site, and such routes weren't sought systematically. At the boundary a lone Cu vacancy's lowest route passes through antisites in r²SCAN. Those weren't sought systematically beside the guest, so the guest's barrier may be too high, and its values don't compare with that vacancy's.", "r²SCAN": 1.65, "PBEsol": 1.65, "RPBE": 1.4}], "agreement": {"margin": 0.05, "all methods": {"on_each_member's_sign": {"agree": 3, "disagree": 0}, "on_each_pair's_order": {"agree": 3, "disagree": 0}}, "PBEsol against r²SCAN": {"on_each_member's_sign": {"agree": 3, "disagree": 0}, "on_each_pair's_order": {"agree": 3, "disagree": 0}, "mean_difference": 0.0233, "mean_absolute_difference_as_percent_of_the_mean_size": 1.9, "mean_absolute_difference_in_changes_between_members_as_percent_of_their_mean_size": 17.5}, "RPBE against r²SCAN": {"on_each_member's_sign": {"agree": 3, "disagree": 0}, "on_each_pair's_order": {"agree": 3, "disagree": 0}, "mean_difference": -0.28, "mean_absolute_difference_as_percent_of_the_mean_size": 14.8, "mean_absolute_difference_in_changes_between_members_as_percent_of_their_mean_size": 9.5}}}, {"quantity": "segregation energy of the lowest state, in eV (negative where it's bound)"}, {"quantity": "migration barrier in the easiest direction less the perfect crystal's, in eV", "methods_and_checks": ["r²SCAN forms and saddles in the DFT code, from a learned potential's search, with the other methods as single points on those structures, scaled to their own lattices. They're at 0 K, with one defect in a small periodic cell. Each migration barrier counts from the lowest state in its own cell, so a boundary that binds the mover can have a higher one than the crystal and still carry more. A migration barrier leaves out the cost of forming the defect. Antisites weren't sought beside a guest, while one of the host's own defects stands for any small group that was found with that atom less or more. Too few measurements could be compared to pass or fail our migration barriers in conducting compounds. The mean error of r²SCAN was 1.56 eV for 3 loosely measured activation energies of guests in films of TiN (205% of their size, with all of ours too high). Such measurements disagree widely, and a film may have open gaps between its grains."], "members": [{"member": "(112)[1-10] symmetric tilt boundary", "note": "At the boundary its lowest form is Sn on Al and an empty site of Cu, which in r²SCAN is 0.59 eV under the lowest listed one with no antisite. In the perfect crystal its lowest form is Al on Cu, Sn on Al and an empty site of Cu. For Sn in place of Cu, with one Cu vacancy, at the boundary: its lowest form has an atom on another element's site, and might come apart. Such forms weren't sought systematically, so other cells may have one that was missed. In r²SCAN, at the relaxations' settings, it lies 0.55 eV under the lowest relaxed form with none, from which its barriers would be that much lower. The relaxed hops of its routes don't pass that form, so its barriers assume equilibrium between the forms, and leaving it may take more. For Sn in place of Cu, with one Cu vacancy, at the boundary: its route along [1-10] passes a form with an atom on another element's site, and such routes weren't sought systematically. For Sn in place of Cu, with one Cu vacancy, in the perfect crystal: its lowest form has an atom on another element's site, and might come apart. Such forms weren't sought systematically, so other cells may have one that was missed. The relaxed hops of its routes don't pass that form, so its barriers assume equilibrium between the forms, and leaving it may take more. For Sn in place of Cu, with one Cu vacancy, in the perfect crystal: its route in any direction passes a form with an atom on another element's site, and such routes weren't sought systematically. At the boundary a lone Cu vacancy's lowest route passes through antisites in r²SCAN. Those weren't sought systematically beside the guest, so the guest's barrier may be too high, and its values don't compare with that vacancy's.", "r²SCAN": 0.95, "PBEsol": 0.81, "RPBE": 0.79}, {"member": "Σ5 (310)[001] symmetric tilt boundary", "note": "In the perfect crystal its lowest form is Al on Cu, Sn on Al and an empty site of Cu. For Sn in place of Cu, with one Cu vacancy, at the boundary: its route along [001] passes a form with an atom on another element's site, and such routes weren't sought systematically. For Sn in place of Cu, with one Cu vacancy, in the perfect crystal: its lowest form has an atom on another element's site, and might come apart. Such forms weren't sought systematically, so other cells may have one that was missed. The relaxed hops of its routes don't pass that form, so its barriers assume equilibrium between the forms, and leaving it may take more. For Sn in place of Cu, with one Cu vacancy, in the perfect crystal: its route in any direction passes a form with an atom on another element's site, and such routes weren't sought systematically. At the boundary a lone Cu vacancy's lowest route passes through antisites in r²SCAN. Those weren't sought systematically beside the guest, so the guest's barrier may be too high, and its values don't compare with that vacancy's.", "r²SCAN": 0.43, "PBEsol": 0.4, "RPBE": 0.3}, {"member": "(211) twin boundary", "note": "At the boundary its lowest form is Al on Cu, Sn on Al and an empty site of Cu, which in r²SCAN is 0.07 eV under the lowest listed one with no antisite. In the perfect crystal its lowest form is Al on Cu, Sn on Al and an empty site of Cu. For Sn in place of Cu, with one Cu vacancy, at the boundary: its lowest form has an atom on another element's site, and might come apart. Such forms weren't sought systematically, so other cells may have one that was missed. In r²SCAN, at the relaxations' settings, it lies 0.08 eV under the lowest relaxed form with none, from which its barriers would be that much lower. The relaxed hops of its routes don't pass that form, so its barriers assume equilibrium between the forms, and leaving it may take more. For Sn in place of Cu, with one Cu vacancy, at the boundary: its route along [01-1] passes a form with an atom on another element's site, and such routes weren't sought systematically. For Sn in place of Cu, with one Cu vacancy, in the perfect crystal: its lowest form has an atom on another element's site, and might come apart. Such forms weren't sought systematically, so other cells may have one that was missed. The relaxed hops of its routes don't pass that form, so its barriers assume equilibrium between the forms, and leaving it may take more. For Sn in place of Cu, with one Cu vacancy, in the perfect crystal: its route in any direction passes a form with an atom on another element's site, and such routes weren't sought systematically. At the boundary a lone Cu vacancy's lowest route passes through antisites in r²SCAN. Those weren't sought systematically beside the guest, so the guest's barrier may be too high, and its values don't compare with that vacancy's.", "r²SCAN": 0.33, "PBEsol": 0.2, "RPBE": 0.22}], "agreement": {"margin": 0.05, "all methods": {"on_each_member's_sign": {"agree": 3, "disagree": 0}, "on_each_pair's_order": {"agree": 3, "disagree": 0}}, "PBEsol against r²SCAN": {"on_each_member's_sign": {"agree": 3, "disagree": 0}, "on_each_pair's_order": {"agree": 3, "disagree": 0}, "mean_difference": -0.1, "mean_absolute_difference_as_percent_of_the_mean_size": 17.5, "mean_absolute_difference_in_changes_between_members_as_percent_of_their_mean_size": 17.7}, "RPBE against r²SCAN": {"on_each_member's_sign": {"agree": 3, "disagree": 0}, "on_each_pair's_order": {"agree": 3, "disagree": 0}, "mean_difference": -0.133, "mean_absolute_difference_as_percent_of_the_mean_size": 23.4, "mean_absolute_difference_in_changes_between_members_as_percent_of_their_mean_size": 8.1}}}, {"quantity": "activation energy of that mover's dilute flux in the easiest direction less the perfect crystal's, in eV (with the segregation energy counted)", "methods_and_checks": ["r²SCAN forms and saddles in the DFT code, from a learned potential's search, with the other methods as single points on those structures, scaled to their own lattices. They're at 0 K, with one defect in a small periodic cell. Each migration barrier counts from the lowest state in its own cell, so a boundary that binds the mover can have a higher one than the crystal and still carry more. A migration barrier leaves out the cost of forming the defect. Antisites weren't sought beside a guest, while one of the host's own defects stands for any small group that was found with that atom less or more. Too few measurements could be compared to pass or fail our migration barriers in conducting compounds. The mean error of r²SCAN was 1.56 eV for 3 loosely measured activation energies of guests in films of TiN (205% of their size, with all of ours too high). Such measurements disagree widely, and a film may have open gaps between its grains. "], "members": [{"member": "(112)[1-10] symmetric tilt boundary", "note": "At the boundary its lowest form is Sn on Al and an empty site of Cu, which in r²SCAN is 0.59 eV under the lowest listed one with no antisite. In the perfect crystal its lowest form is Al on Cu, Sn on Al and an empty site of Cu. For Sn in place of Cu, with one Cu vacancy, at the boundary: its lowest form has an atom on another element's site, and might come apart. Such forms weren't sought systematically, so other cells may have one that was missed. In r²SCAN, at the relaxations' settings, it lies 0.55 eV under the lowest relaxed form with none, from which its barriers would be that much lower. The relaxed hops of its routes don't pass that form, so its barriers assume equilibrium between the forms, and leaving it may take more. For Sn in place of Cu, with one Cu vacancy, at the boundary: its route along [1-10] passes a form with an atom on another element's site, and such routes weren't sought systematically. For Sn in place of Cu, with one Cu vacancy, in the perfect crystal: its lowest form has an atom on another element's site, and might come apart. Such forms weren't sought systematically, so other cells may have one that was missed. The relaxed hops of its routes don't pass that form, so its barriers assume equilibrium between the forms, and leaving it may take more. For Sn in place of Cu, with one Cu vacancy, in the perfect crystal: its route in any direction passes a form with an atom on another element's site, and such routes weren't sought systematically. At the boundary a lone Cu vacancy's lowest route passes through antisites in r²SCAN. Those weren't sought systematically beside the guest, so the guest's barrier may be too high, and its values don't compare with that vacancy's.", "r²SCAN": 0.13, "PBEsol": 0.0, "RPBE": 0.13}, {"member": "Σ5 (310)[001] symmetric tilt boundary", "note": "In the perfect crystal its lowest form is Al on Cu, Sn on Al and an empty site of Cu. For Sn in place of Cu, with one Cu vacancy, at the boundary: its route along [001] passes a form with an atom on another element's site, and such routes weren't sought systematically. For Sn in place of Cu, with one Cu vacancy, in the perfect crystal: its lowest form has an atom on another element's site, and might come apart. Such forms weren't sought systematically, so other cells may have one that was missed. The relaxed hops of its routes don't pass that form, so its barriers assume equilibrium between the forms, and leaving it may take more. For Sn in place of Cu, with one Cu vacancy, in the perfect crystal: its route in any direction passes a form with an atom on another element's site, and such routes weren't sought systematically. At the boundary a lone Cu vacancy's lowest route passes through antisites in r²SCAN. Those weren't sought systematically beside the guest, so the guest's barrier may be too high, and its values don't compare with that vacancy's.", "r²SCAN": -0.24, "PBEsol": -0.29, "RPBE": -0.25}, {"member": "(211) twin boundary", "note": "At the boundary its lowest form is Al on Cu, Sn on Al and an empty site of Cu, which in r²SCAN is 0.07 eV under the lowest listed one with no antisite. In the perfect crystal its lowest form is Al on Cu, Sn on Al and an empty site of Cu. For Sn in place of Cu, with one Cu vacancy, at the boundary: its lowest form has an atom on another element's site, and might come apart. Such forms weren't sought systematically, so other cells may have one that was missed. In r²SCAN, at the relaxations' settings, it lies 0.08 eV under the lowest relaxed form with none, from which its barriers would be that much lower. The relaxed hops of its routes don't pass that form, so its barriers assume equilibrium between the forms, and leaving it may take more. For Sn in place of Cu, with one Cu vacancy, at the boundary: its route along [01-1] passes a form with an atom on another element's site, and such routes weren't sought systematically. For Sn in place of Cu, with one Cu vacancy, in the perfect crystal: its lowest form has an atom on another element's site, and might come apart. Such forms weren't sought systematically, so other cells may have one that was missed. The relaxed hops of its routes don't pass that form, so its barriers assume equilibrium between the forms, and leaving it may take more. For Sn in place of Cu, with one Cu vacancy, in the perfect crystal: its route in any direction passes a form with an atom on another element's site, and such routes weren't sought systematically. At the boundary a lone Cu vacancy's lowest route passes through antisites in r²SCAN. Those weren't sought systematically beside the guest, so the guest's barrier may be too high, and its values don't compare with that vacancy's.", "r²SCAN": -0.32, "PBEsol": -0.41, "RPBE": -0.31}], "agreement": {"margin": 0.05, "all methods": {"on_each_member's_sign": {"agree": 2, "disagree": 0, "too_close_to_tell": 1}, "on_each_pair's_order": {"agree": 3, "disagree": 0}}, "PBEsol against r²SCAN": {"on_each_member's_sign": {"agree": 2, "disagree": 0, "too_close_to_tell": 1}, "on_each_pair's_order": {"agree": 3, "disagree": 0}, "mean_difference": -0.09, "mean_absolute_difference_as_percent_of_the_mean_size": 39.1, "mean_absolute_difference_in_changes_between_members_as_percent_of_their_mean_size": 17.8}, "RPBE against r²SCAN": {"on_each_member's_sign": {"agree": 3, "disagree": 0}, "on_each_pair's_order": {"agree": 3, "disagree": 0}, "mean_difference": 0.0, "mean_absolute_difference_as_percent_of_the_mean_size": 2.9, "mean_absolute_difference_in_changes_between_members_as_percent_of_their_mean_size": 4.4}}}]}